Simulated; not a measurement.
{"material": "amorphous Ge₂₃Te₄₂.₄Se₃₄.₆", "family": "chalcogenide glasses", "design": {"Ge": 23, "As": 0, "Sb": 0, "Si": 0, "Ga": 0, "chalcogens": {"Te": 55, "Se": 45}}, "nominal_atomic_percent": {"Ge": 23, "Te": 42.35, "Se": 34.65}, "method": "One small cell of this glass, which a learned potential quenched from the melt. r²SCAN-D3 in the DFT code relaxed the atoms without spin, in a cell whose volume the potential had set, and HSE06 was run on the result. A gap lies between a cell's highest filled and lowest empty levels at Γ. The gap without tail states leaves about four orbitals per hundred atoms out of each band. The formation energy is from the elements' crystals, with no correction. The quench is many orders of magnitude faster than any real melt's, and the glass has no hydrogen or pores, so a deposited film may be denser or lighter. This composition may crystallise or unmix when it is really melted. In tests r²SCAN-D3 lowered the potential's resting cells by 20 to 75 meV/atom, so the potential's structures are approximate.", "check_against_measurements": "None of these values has been checked against measurements.", "atoms_in_the_cell": {"Ge": 18, "Se": 28, "Te": 34}, "shows_crystalline_order": false, "formation_energy_ev_per_atom": -0.031, "r2scan_gap_ev": 0.756, "r2scan_gap_without_tail_states_ev": 1.191, "hse06_gap_ev": 1.127, "hse06_gap_without_tail_states_ev": 1.626, "relaxation": {"converged": true, "steps": 48, "energy_change_ev": -3.144, "largest_force_left_ev_per_angstrom": 0.057}, "structure_from_the_learned_potential": {"cubic_cell_side_angstrom": 14.003, "positions_angstrom": {"Ge": [[6.142, 12.013, 1.162], [11.934, 9.828, 1.44], [3.678, 8.985, 9.65], [6.902, 6.15, 2.927], [6.563, 3.923, 6.099], [11.379, 9.515, 11.872], [3.744, 5.179, 4.627], [7.949, 1.114, 13.489], [10.858, 3.128, 11.256], [9.719, 12.915, 1.906], [12.062, 13.269, 7.046], [4.04, 6.161, 10.804], [8.983, 13.285, 7.805], [8.844, 8.533, 0.945], [10.608, 1.011, 4.638], [13.648, 1.633, 4.056], [1.458, 2.112, 5.7], [11.008, 6.384, 10.536]], "Se": [[12.516, 13.476, 4.495], [8.32, 3.942, 7.714], [0.085, 9.876, 2.537], [11.359, 10.695, 9.76], [5.574, 7.98, 10.732], [6.118, 2.079, 0.567], [11.695, 3.011, 3.967], [11.471, 0.137, 0.879], [0.675, 1.262, 1.933], [5.03, 4.204, 9.912], [10.209, 1.276, 7.029], [5.102, 5.782, 6.45], [12.272, 11.072, 13.43], [2.863, 10.725, 11.053], [12.764, 7.619, 11.557], [2.236, 7.087, 9.54], [4.513, 6.316, 2.696], [5.488, 10.154, 13.84], [6.675, 13.051, 7.364], [10.319, 10.849, 2.915], [1.503, 5.875, 5.067], [10.208, 11.666, 6.645], [5.296, 1.928, 6.322], [8.207, 12.641, 13.973], [9.9, 5.196, 12.247], [11.157, 7.638, 1.135], [7.696, 6.317, 0.716], [8.64, 0.213, 3.597]], "Te": [[13.488, 3.236, 12.164], [13.754, 13.303, 11.059], [3.77, 10.394, 3.615], [8.873, 9.042, 12.261], [10.216, 6.507, 5.017], [9.51, 7.837, 8.929], [1.041, 4.298, 7.047], [7.822, 1.476, 10.894], [1.002, 7.523, 2.13], [3.792, 0.633, 10.963], [6.786, 10.497, 7.799], [10.107, 2.257, 0.435], [7.94, 7.979, 4.504], [13.725, 10.355, 8.814], [2.139, 8.018, 13.66], [13.926, 1.301, 9.135], [3.319, 5.598, 13.219], [6.388, 11.229, 3.617], [11.874, 4.468, 9.078], [5.18, 11.599, 11.726], [13.197, 4.646, 0.451], [9.361, 13.239, 10.388], [7.726, 3.827, 3.778], [7.515, 5.926, 9.119], [2.462, 11.869, 1.698], [1.465, 3.675, 1.784], [4.163, 9.886, 7.268], [4.464, 13.991, 1.142], [2.72, 2.979, 9.924], [11.859, 8.68, 5.389], [3.739, 2.487, 4.26], [1.623, 0.057, 7.264], [1.758, 0.138, 12.757], [13.46, 7.922, 7.501]]}}, "structure_relaxed_by_dft": {"cubic_cell_side_angstrom": 14.003, "positions_angstrom": {"Ge": [[6.023, 11.899, 1.307], [12.364, 10.035, 1.452], [3.598, 8.843, 9.806], [7.106, 6.161, 3.058], [6.541, 3.978, 6.185], [11.452, 9.604, 11.97], [3.777, 5.247, 4.669], [7.493, 1.378, 13.254], [10.264, 3.132, 11.033], [9.802, 13.133, 1.486], [12.043, 12.986, 7.316], [4.097, 6.014, 11.137], [8.785, 13.119, 7.631], [8.955, 8.679, 1.335], [10.589, 0.879, 4.686], [13.706, 1.552, 4.213], [1.584, 2.041, 5.791], [10.782, 6.587, 10.456]], "Se": [[12.541, 13.423, 4.719], [8.283, 4.136, 7.758], [0.195, 10.384, 2.785], [11.203, 10.634, 9.757], [5.534, 7.962, 10.891], [5.878, 2.574, 0.181], [11.699, 2.884, 4.078], [11.239, 0.164, 13.915], [0.557, 0.974, 2.072], [5.143, 4.113, 10.21], [9.716, 1.235, 6.872], [5.028, 5.771, 6.593], [12.93, 10.913, 13.302], [2.858, 10.682, 11.181], [12.663, 7.635, 11.483], [2.206, 6.895, 9.941], [4.681, 6.548, 2.914], [5.637, 10.092, 13.789], [6.478, 12.859, 7.152], [10.518, 11.229, 2.581], [1.438, 5.637, 4.906], [10.118, 11.524, 6.552], [5.222, 1.99, 6.486], [7.865, 12.907, 13.98], [9.644, 5.31, 12.08], [11.359, 7.886, 1.435], [7.935, 6.373, 0.902], [8.775, 0.318, 3.271]], "Te": [[12.998, 3.693, 11.027], [13.399, 13.504, 10.89], [3.974, 10.082, 3.569], [9.009, 9.495, 12.659], [10.541, 6.198, 5.181], [9.303, 8.062, 8.89], [1.379, 4.253, 7.128], [7.243, 1.085, 10.667], [0.806, 7.107, 2.01], [3.548, 0.479, 11.04], [6.523, 10.243, 7.293], [9.916, 2.369, 13.867], [8.231, 7.652, 4.931], [13.472, 10.673, 8.477], [2.442, 7.985, 13.986], [13.987, 1.551, 9.159], [3.94, 5.678, 13.694], [6.665, 10.692, 3.559], [11.824, 4.868, 8.803], [5.217, 11.452, 11.692], [13.865, 4.748, 0.978], [9.323, 13.252, 10.215], [7.335, 3.667, 3.723], [7.302, 6.186, 9.03], [3.152, 12.666, 3.929], [1.977, 3.015, 1.385], [3.891, 9.594, 7.29], [4.118, 13.669, 1.497], [2.8, 2.908, 9.934], [12.349, 8.249, 4.544], [3.863, 2.452, 4.324], [1.708, 13.906, 7.163], [1.462, 13.992, 12.699], [13.706, 8.341, 7.02]]}}, "run_times": ["a learned potential's quench at 0.5 K/ps in LAMMPS, 4 melts to a run, 4 runs (399 to 401 atoms): 4,715 to 5,118 s each on 4 vCPUs (AMD EPYC).", "a learned potential's quench of 6 small cells in LAMMPS (78 atoms): 187 s on 4 vCPUs (AMD EPYC).", "r²SCAN-D3 relaxation, 6 runs (78 to 81 atoms): 184 to 963 s each on 16 vCPUs (Intel Xeon).", "r²SCAN-D3 single point, 6 runs (78 to 81 atoms): 12 to 25 s each on 16 vCPUs (AMD EPYC, Intel Xeon).", "HSE06 single point, 6 runs (78 to 81 atoms): 45 to 85 s each on 16 vCPUs (Intel Xeon)."]}